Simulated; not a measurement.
{"property": "local vibrational modes of a defect", "host": "α-quartz SiO₂", "formula": "SiO2", "defect": "Ge on a site of Si paired with P on a site of Si", "symbol": "Ge_Si–P_Si", "charge": "+1", "space_group_of_the_host": "P3_221", "series": ["Local modes of P on a site of Si paired with another defect, in α-quartz SiO₂", "Local modes of Ge_Si–P_Si in α-quartz SiO₂, by charge", "Local modes of Ge_Si–P_Si(+1) across hosts"], "method": "Every value is calculated by DFT, and not measured, in the plane-wave PAW program VASP 6.6.1, and is in the meta-GGA r²SCAN unless it's under another method's name. The cell has 72 sites, on the lattice of r²SCAN in our DFT code, with one mean-value k-point, a cutoff of 500 eV and the PAW files Ge_d, O_GW_new, P_GW and Si. Its charge has a uniform background, and its forces no correction for that. Each run began with a rough one in PBEsol, from neutral atoms, whose mismatch in charge can set off a BRMIX warning there. The form and spin that it starts from were the lowest at this charge in HSE06, in a search of many sites, shapes and spins in our DFT code, on an earlier build, in which this charge is stable for some Fermi levels. That leaves out states whose carrier spreads into the host's bands. Such a search misses a lower form in about 4% of cases. r²SCAN relaxed that start, and moved the light atom (P#1) by ±0.02 Å along three axes. The other force constants began as the perfect supercell's in r²SCAN, with guessed springs for new bonds. Those that a local mode needs were then calculated, by further moves along it, until at least 95% of it lay along calculated moves. That analysis is by our own code. To compare methods, the screened hybrid HSE06 and the GGAs PBEsol and RPBE were each set to relax the defect in that cell, and to move one light atom there along its stiffest axis. All keep that one lattice. Each method's own would change its values. There is no dispersion term, spin–orbit coupling, temperature or zero-point expansion of the lattice.", "lab_check": "For modes of heavier atoms, r²SCAN passed a check against 45 measured lines in semiconductors, with none in an oxide. It found no mode for one. Its harmonic values of the rest were 2.0% off on average and 9% at worst, and its changes between defects in one host were 8% off, with the right sign in 269 of the 270 that were over 3%. HSE06 was about 2% off, and PBEsol and RPBE 3 to 4% too low. Over both H and heavier atoms, 45 isotope shifts were 4.6% off. Most of the measured lines were read in abstracts, reviews and tables, and no mode in a gap of the host's bands was among them.", "known_error": "In 95 defects in oxides, nitrides and other crystals with wide gaps, a cell of about twice this size changed local modes by 0.5% on average and 2.6% at most, but for one that relaxed otherwise. A 2×2×2 k-mesh changed those of about 120 defects by 0.2% on average and 3% at most. Harder PAW files at 950 eV changed 115 defects' modes by 0.5% on average and 7% at most. Moving every atom changed three defects' by at most 0.2%. A mode near a band's edge can count as local in one cell and not in another, and one can be missed if it's weakly localised, above all in a gap, or if it lies mostly on a displaced neighbour. Under 1,000 cm⁻¹ HSE06's values, which come from its forces, are now and then rough. ", "definitions": "A local mode here lies outside the perfect crystal's phonon bands (over 1% above their top, or in a gap and 2.5% clear of them), and has at least 30% of its kinetic energy on the light atoms and their neighbours. The defect's other atoms may have modes of their own, which are given apart, and only where they were calculated and lie over 2% above the bands. The point group is that of the atoms within about 3 Å of the defect, to 0.05 Å. Modes that it makes degenerate are given as one, at their mean, since the cell's shape and its k-points can split them, and can lower the point group too. Wavenumbers are harmonic unless they're called anharmonic, and are for each element's commonest isotope. Whether a mode shows in infrared absorption or Raman scattering isn't calculated. A light atom's force constants and own wavenumbers are with every other atom held, along its three principal axes, and aren't lines of a spectrum. Its quartiles are those of the wavenumbers among which its kinetic energy along that axis is shared once all atoms move. Inside the host's bands these are rough, since they rest mostly on the perfect crystal's force constants, and are no sharp lines. A small v is a vacancy.", "structure_in_r²SCAN": {"shape": "One Ge lies on a 4-fold site of Si, with 4 O at 1.72 to 1.80 Å. One P lies on a 4-fold site of Si, with 4 O at 1.53 to 1.54 Å. Those two atoms are 3.14 Å apart.", "point_group": "C1", "atoms_Å": {"P#1": "0.000 0.000 0.000", "O#2": "-0.505 -1.319 0.589", "O#3": "1.394 -0.244 -0.583", "O#4": "-0.905 0.506 -1.128", "O#5": "0.057 1.050 1.120", "Ge#6": "-2.540 0.236 -1.825"}, "largest_force_left_eV/Å": 0.006}, "electrons_in_r²SCAN": {"net_spin_μB": 0, "least_gap_within_one_spin_at_the_k_point_eV": 6.31, "energies_of_other_net_spins_above_it_unrelaxed_eV": {"2 μB": 6.46}}, "top_of_the_host's_phonon_bands_in_r²SCAN": "1226 cm⁻¹, from the force constants of a perfect cell of 144 sites. Those lack the long-range field of the longest longitudinal optical waves, which may lie higher, or in a gap. Without that field a gap among the optical bands can also close, and a mode in it then isn't listed.", "local_modes": "In r²SCAN none was found about P#1, whose motion is shared among the host's own modes, or only weakly localised.", "light_atoms_in_r²SCAN": [{"atom": "P#1", "neighbours_Å": {"O#2": 1.53, "O#3": 1.531, "O#4": 1.532, "O#5": 1.536}, "principal_axes": [{"axis": "-0.72 -0.44 0.54", "force_constant_eV/Å²": 69.0, "own_wavenumber_cm⁻¹": 778, "quartiles_cm⁻¹": [380, 710, 1110]}, {"axis": "0.52 0.17 0.84", "force_constant_eV/Å²": 65.6, "own_wavenumber_cm⁻¹": 759, "quartiles_cm⁻¹": [400, 690, 1100]}, {"axis": "0.46 -0.88 -0.11", "force_constant_eV/Å²": 63.0, "own_wavenumber_cm⁻¹": 744, "quartiles_cm⁻¹": [230, 750, 830]}]}], "own_wavenumber_of_P#1_along_its_stiffest_axis": {"by_method_cm⁻¹": {"r²SCAN": 778, "HSE06": 788, "PBEsol": 758, "RPBE": 747}, "methods'_range_as_%_of_their_mean": 5.4}, "bonds_by_method_Å": {"mean from P#1 to O#2, O#3, O#4 and O#5": {"r²SCAN": 1.532, "HSE06": 1.529, "PBEsol": 1.542, "RPBE": 1.551}}, "host_crystal": {"primitive_cell_Å": ["4.9192 0.0000 0.0000", "-2.4596 4.2602 0.0000", "0.0000 0.0000 5.4160"], "supercell_matrices": {"72 sites": [[-1, -2, -1], [1, 2, -1], [2, 0, -1]]}}, "run_times": ["r²SCAN relaxation, force constants and local modes, in VASP, in the small cell (72 atoms): 1,524 s on 16 vCPUs (AMD EPYC).", "HSE06 relaxation and displacements, in VASP, in the small cell (72 atoms): 1,271 s on 16 vCPUs (AMD EPYC).", "PBEsol relaxation and displacements, in VASP, in the small cell (72 atoms): 321 s on 16 vCPUs (Intel Xeon).", "RPBE relaxation and displacements, in VASP, in the small cell (72 atoms): 307 s on 16 vCPUs (AMD EPYC).", "r²SCAN single point at another spin, in VASP, in the small cell (72 atoms): 195 s on 16 vCPUs (AMD EPYC)."]}